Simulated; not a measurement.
{"formula": "Gd3IO8", "space_group": "Cmcm", "property": "magnetic ground state among collinear orders", "method": {"name": "r²SCAN", "program": "dft", "known_error": "On compounds whose moments are Gd's in our tests, it told rightly whether a magnet has a net moment or is an antiferromagnet in 74 of 88, and gave a net moment to 14 of the 68 antiferromagnets. Its competing phases and elements may have used any of our builds. Put on one zero, their energies agreed within 0.13 meV per atom in nine of ten, but about one magnetic run in fifty ended in another state."}, "notes": ["The moments are spins alone, and a site's is that within a sphere whose radius is about 0.4 of its atom's shortest bond.", "A label such as Gd1 counts that element's sites, in the structure's order.", "The values with spin–orbit coupling rest on a further run, with no atom moved and the spins started along c. All the others leave it out.", "The gap in r²SCAN is typically 20 to 30% too narrow, by our tests."], "caution": "Some of these results are doubtful; see the notes after them.", "values": {"magnetic_order": "antiferromagnetic", "kind_of_order_is_decided_in_this_method": false, "net_moment_μB_per_formula_unit": 0.0, "site_moments_μB": {"Gd1": [6.9, -6.9], "Gd2": [6.84, -6.84]}, "with_spin_orbit": {"sizes_of_spin_moments_μB": {"Gd": 6.83}}, "without_it_on_the_same_k_points": {"sizes_of_spin_moments_μB": {"Gd": 6.86}}, "list_of_orders": [{"order": "spins opposed in all of the Gd1–Gd2 pairs at 3.43 Å, all of the Gd2–Gd2 pairs at 3.68 Å, all of the Gd1–Gd2 pairs at 3.85 Å, half at 3.95 Å and none of the Gd1–Gd1 pairs at 6.15 Å", "energy_meV_per_magnetic_atom": -1.6}, {"order": "the ground state's order (spins opposed in all of the Gd1–Gd2 pairs at 3.43 Å, none of the Gd2–Gd2 pairs at 3.68 Å, none of the Gd1–Gd2 pairs at 3.85 Å, all at 3.95 Å and none of the Gd1–Gd1 pairs at 6.15 Å)", "energy_meV_per_magnetic_atom": -1.5}, {"order": "spins opposed in all of the Gd1–Gd2 pairs at 3.43 Å, none of the Gd2–Gd2 pairs at 3.68 Å, half of the Gd1–Gd2 pairs at 3.85 Å, all at 3.95 Å and all of the Gd1–Gd1 pairs at 6.15 Å", "energy_meV_per_magnetic_atom": -1.4}, {"order": "parallel spins", "energy_meV_per_magnetic_atom": 0}]}, "structure": {"cell": {"a": 8.324, "b": 12.043, "c": 6.146}, "sites": [["Gd", "4c", 0, 0.1014, 0.25], ["Gd", "8g", 0.2208, 0.3917, 0.25], ["I", "4c", 0, 0.6829, 0.25], ["O", "4c", 0, 0.5291, 0.25], ["O", "4c", 0, 0.8391, 0.25], ["O", "8e", 0.1629, 0, 0], ["O", "8f", 0, 0.3103, 0.0536], ["O", "8g", 0.2268, 0.694, 0.25]], "relaxed_in": "r²SCAN", "starting_structure": "a guess, made by putting other elements into another crystal's structure, and relaxing or resizing it with learned potentials"}, "ground_state": {"method": "r²SCAN", "program": "dft", "energy_above_hull_meV_per_atom": 0}, "notes_on_the_results": {"notes": ["By their coarse meshes of k-points, the list's energies can be several meV off.", "The magnetic order is undecided, since the lowest states are too close to rank with confidence. One of them has a net moment of 7.0 μB per formula unit, and the values are for another. Spins are opposed in all of the Gd1–Gd2 pairs at 3.43 Å and in none of the Gd2–Gd2 pairs at 3.68 Å. The spins form alternating (010) layers, 2.5 to 3.5 Å apart. The pairs that O bridges at over 140° are Gd–O–Gd at 4.65 Å (150°) and 6.15 Å (154°), all parallel.", "This is the lowest state found from 25 collinear starts. The list's distances and energies, per Gd, are from rougher runs with fewer k-points, on the structure relaxed from parallel spins. With the full k-points, and relaxed only where that promised a gain, this state lies 1.5 meV per Gd below parallel spins. Relaxing this order promised next to no gain, so its structure is the one to which the parallel start relaxed. The order that is lowest in the list has no final run to set against this one, so the pattern of the opposed spins is in doubt. The gap depends on the order: in r²SCAN and on the same k-points, another state, with a net moment of 7.0 μB per formula unit, has a gap that is 0.08 eV narrower. In the rougher runs, an opposed order at −1.3 meV per Gd has a gap in r²SCAN that is 0.13 eV wider than parallel spins'. The list leaves out further states, from −1.4 up."]}}